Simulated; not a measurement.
{"film": "amorphous In–Sn–Zn oxide (In:Sn:Zn = 1:1:1)", "defect": "an oxygen vacancy", "series": "Oxygen vacancies in amorphous In–Sn–Zn oxide (In:Sn:Zn = 1:1:1), from site to site", "method": "Plane-wave PAW DFT in our DFT code, at the one k-point (¼, ¼, ¼) and at the film's own fixed lattice. r²SCAN found the structures, with the middle of a smooth cutoff at 330 eV in the searches and then at 540 eV. HSE06, DD-PBE0 and HISS are single points at those structures, at 510 eV. DD-PBE0 has 1/ε∞ = 0.256 of exact exchange, by the film's calculated ε∞, and HISS is a double range-separated hybrid. An even number of electrons was relaxed without spin, and then tested for a lower magnetic state in r²SCAN, but in the hybrids only at saddles with a narrow gap. \"HSE06, relaxed\" is no single point, but has each structure converged again in HSE06. At each charge DFT relaxed starting structures about the site, and for a full shell that stayed there a learned potential proposed more. The lowest form at the site was taken, which needn't be the lowest in the cell. Where hops were searched, it then settled, step by step, into any lower minimum that it reaches with its electrons kept, either over less than 0.2 eV or, if that minimum is no hop away, by a way no higher than its lowest hop. Values are for the settled form unless they say otherwise. A vacancy lies at that O site of the perfect film which is left over when all O are matched to those by the least movement, so it can move while trapped electrons stay on some of the same metals. An ionised one often settles at another site, and its main level then includes that move. Annealing, which wasn't done, would let an ionised one find lower sites and the glass close up further about it, and so raise its levels. Where no other start held two electrons, some moved metals or an O by 1 to 3 Å to make room for them, and how fast such a form arises is unknown. A hop moves an O or H by over 1.5 Å to another site, or changes what an H is bonded to. It keeps any trapped electrons at every minimum and saddle on its way, and in r²SCAN has a barrier back of at least 0.15 eV. Its barrier is r²SCAN's highest saddle over the start, with no zero-point energy or correction for images. Where it has several, those within 0.1 eV of that one were tested too, and some lower ones, as where its prefactor is large. Its rate adds the waiting time over any of them that lengthens the wait by a quarter or more in some method. An untested one may still be the slowest. A rate is along that one way, and counts no time in any minimum but the start. A hop's end may fall further. A single hop may be undone, so these aren't the activation energies of diffusion. Climbing-image nudged elastic bands (NEBs) ran towards the likeliest neighbouring minima. A saddle was sought at each hump, and any that converged was relaxed down both sides, until saddles, or NEBs with no hump, joined the two ends, or a few rounds had run. The lowest hops found are given, with each sort of end in turn. Rates are from harmonic transition-state theory with quantum modes and no thermal expansion, times Skodje and Truhlar's tunnelling factor for a parabolic barrier. A prefactor is one saddle's rate divided by exp(−barrier/kT), so it includes the zero-point energy, which the barrier leaves out. Every method's rate has r²SCAN's prefactor, in which any other mode within 15 cm⁻¹ of zero counts as 15. The modes are the whole cell's, at the lower cutoff. Structures and charges are r²SCAN's. A metal counts as bonded to O and to H within 2.65 and 2.45 Å for In, 2.6 and 2.35 Å for Sn and 2.5 and 2.25 Å for Zn. A bond to O is broken or made if it passes that by 0.15 Å on both sides. Coordinates are in Å from the O, the vacant site, the H or the middle of two H.", "film's_making": "The film is modelled by 6 cubic and periodic cells of 150 atoms, with no surface and no hydrogen of their own. They're fully oxidised (In at +3, Sn at +4, Zn at +2), so no cation dopes them, and they have no carriers. A learned potential cooled each from a melt, at 30 K/ps from 1,900 to 700 K, at no pressure. Its cations began mixed at random, and cells so small can't show whether they would separate. 1 more of this film's cells was dropped for beginning to crystallise. r²SCAN relaxed the cells to zero pressure, though a cube keeps a shear stress, mostly of 1 to 2 GPa, and aged them: it put a vacancy (neutral, and +2) or a proton at each O, or a hydride beside each metal atom, relaxed, undid that and relaxed again, and kept forms that were over 0.04 eV lower with no O–O or metal–metal bond. A wider search can still find lower ones. A sputtered or ALD film isn't made so, and its structure may differ.", "known_errors": "A random sample of defects was repeated, across some tens of amorphous oxides of In or Sn with various other cations. At the same structures, 55 r²SCAN barriers differed in VASP by 0.04 eV (root mean square; 5% of their mean). Against the RPA at the same structures, 227 barriers differed by 14% of their mean in r²SCAN, 8% in HSE06, 7% in DD-PBE0 and 18% in HISS (root mean squares). On average r²SCAN's were 7% lower, and HISS's 7% higher. The following tests are of the same methods in amorphous In–Ga–Zn oxides, and not in this film. At 34 sites r²SCAN's search was repeated with twice the effort and another seed. Of their 50 lowest barriers, 37 stayed within 0.05 eV. The rest moved by a median of 24%, and three several-fold, mostly as the defect began in another form. At the full cutoff and with opposite finite differences, 12 hops' r²SCAN prefactors moved by 0.08 of a decade (root mean square; 20%), but the harmonic approximation itself wasn't tested. Converged again in cells eight times as large, in r²SCAN at the lower cutoff, 61 barriers moved by 0.10 eV (root mean square; 12% of their mean), and most where the defect rearranges the film widely. Nine more had saddles whose filled level lay over r²SCAN's conduction edge or within 0.3 eV of it, and at least four of those ionised. Even with their electrons kept at the defect, the nine fell by 25% on average (17% in HSE06 at those structures), and two by over 75%. ", "lab_check": "Nothing that this method gives for defects in this film has been checked against measurements. Against six measured amorphous oxides with Sn or Mg, HSE06's gaps were on average 31% too narrow, and HISS's and DD-PBE0's 12 and 15% off (root mean squares). What follows is of the same method in oxides of In, Ga and Zn alone. We found no measured barrier or rate that is known to be this defect's, so these values are unchecked. Models of films' anneals and transistors' drift that were built on like calculations have missed their tests against measurements.", "cell": {"atoms": "In20 Sn20 Zn20 O90", "side_Å": 12.37, "film's_density_g/cm³": 6.49}, "site": "cell 1, site 133 (In2SnZn), an O that was chosen at random, apart from its cell's others", "charges": [{"charge": "+2", "start": {"vacant_O_site_in_the_perfect_film": {"its_metals_(and_how_many_O_each_has)": "Zn at 1.99 Å (4 O), Sn at 2.10 Å (6 O), In at 2.30 Å (6 O), In at 2.33 Å (5 O)", "Bader_charge_e": -1.3, "electron's_potential_energy_over_the_mean_at_O_eV": -0.14}}, "search": "13 relaxations at neighbouring places, 21 NEBs and 14 saddles", "hops": [{"hop": "the vacancy moves", "saddles_on_the_way": 1, "film's_change": {"furthest_move": "O by 2.01 Å", "move_over_0.5_Å": "5 O, 3 Zn and 2 In", "bonds_broken": "3 In–O, 2 Sn–O and 5 Zn–O", "bonds_made": "3 In–O, 3 Sn–O and 4 Zn–O"}, "saddle": {"its_unstable_mode_moves_most": "O", "moving_O's_metals": "Sn at 1.92 Å (5 O), In at 2.13 Å (5 O)", "atoms_within_3.5_Å_of_the_moving_O_xyz": "O 0.00 0.00 0.00; Sn -1.51 1.18 -0.03; In 1.20 -1.19 1.30; O 0.63 -2.71 -0.07; Zn -1.12 -2.44 -0.95; O -1.89 1.01 -2.09; O -1.77 1.28 2.04; O 0.35 -0.22 2.97; O 0.67 -1.38 -2.67; O 3.06 -0.46 0.63; Zn 2.92 0.99 -0.78", "imaginary_wavenumber_cm⁻¹": 107}, "end": {"metals_about_the_emptied_site": "InSn2Zn"}, "end_over_the_start_eV": {"r²SCAN": -0.27, "HSE06": -0.19, "DD-PBE0": -0.18, "HISS": -0.07, "HSE06, relaxed": -0.18}, "barrier_eV": {"r²SCAN": 0.35, "HSE06": 0.39, "DD-PBE0": 0.4, "HISS": 0.5, "HSE06, relaxed": 0.42}, "barrier's_range_across_methods": {"eV": 0.16, "percent_of_their_mean": 38}, "zero-point_change_eV": -0.05, "rates": {"100 °C": {"prefactor_THz": 62.0, "log10_of_the_rate_per_second": {"r²SCAN": 9.1, "HSE06": 8.5, "DD-PBE0": 8.4, "HISS": 7.0, "HSE06, relaxed": 8.2}, "range_in_decades": 2.1}, "250 °C": {"prefactor_THz": 55.0, "log10_of_the_rate_per_second": {"r²SCAN": 10.4, "HSE06": 9.9, "DD-PBE0": 9.9, "HISS": 8.9, "HSE06, relaxed": 9.7}, "range_in_decades": 1.5}, "400 °C": {"prefactor_THz": 52.0, "log10_of_the_rate_per_second": {"r²SCAN": 11.1, "HSE06": 10.8, "DD-PBE0": 10.7, "HISS": 9.9, "HSE06, relaxed": 10.6}, "range_in_decades": 1.2}}}, {"hop": "the vacancy moves", "saddles_on_the_way": 1, "film's_change": {"furthest_move": "O by 2.45 Å", "move_over_0.5_Å": "5 O, 3 Zn, 4 In and 1 Sn", "bonds_broken": "6 In–O, 2 Sn–O and 4 Zn–O", "bonds_made": "4 In–O, 5 Sn–O and 4 Zn–O"}, "saddle": {"its_unstable_mode_moves_most": "O", "moving_O's_metals": "In at 2.04 Å (4 O), In at 2.19 Å (5 O), Sn at 2.48 Å (6 O), In at 2.55 Å (6 O)", "atoms_within_3.5_Å_of_the_moving_O_xyz": "O 0.00 0.00 0.00; In 1.29 -1.50 -0.49; In -0.38 1.75 1.25; Sn -1.84 0.61 -1.56; O -2.22 1.05 0.43; In -2.08 -0.98 1.08; O -2.05 -1.36 -1.15; O 2.52 1.69 1.00; O 2.98 -0.63 -1.34; O 0.44 -2.89 -1.77; O 0.32 3.42 0.28; O -1.51 -0.57 3.09", "imaginary_wavenumber_cm⁻¹": 114}, "end": {"metals_about_the_emptied_site": "In4"}, "end_over_the_start_eV": {"r²SCAN": 0.42, "HSE06": 0.54, "DD-PBE0": 0.55, "HISS": 0.65}, "barrier_eV": {"r²SCAN": 1.08, "HSE06": 1.22, "DD-PBE0": 1.23, "HISS": 1.39, "HSE06, relaxed": 1.24}, "barrier's_range_across_methods": {"eV": 0.31, "percent_of_their_mean": 25}, "zero-point_change_eV": -0.07, "rates": {"100 °C": {"prefactor_THz": 200.0, "log10_of_the_rate_per_second": {"r²SCAN": -0.3, "HSE06": -2.1, "DD-PBE0": -2.3, "HISS": -4.5, "HSE06, relaxed": -2.4}, "range_in_decades": 4.2}, "250 °C": {"prefactor_THz": 170.0, "log10_of_the_rate_per_second": {"r²SCAN": 3.8, "HSE06": 2.5, "DD-PBE0": 2.4, "HISS": 0.8, "HSE06, relaxed": 2.3}, "range_in_decades": 3.0}, "400 °C": {"prefactor_THz": 160.0, "log10_of_the_rate_per_second": {"r²SCAN": 6.1, "HSE06": 5.1, "DD-PBE0": 5.0, "HISS": 3.8, "HSE06, relaxed": 4.9}, "range_in_decades": 2.3}}, "notes": ["At the end, relaxing in HSE06 led to another structure, with a move of 1.0 Å, so that has no value."]}, {"hop": "the vacancy moves", "saddles_on_the_way": 1, "film's_change": {"furthest_move": "O by 2.60 Å", "move_over_0.5_Å": "8 O, 3 Zn, 1 In and 1 Sn", "bonds_broken": "3 In–O, 2 Sn–O and 5 Zn–O", "bonds_made": "4 In–O, 4 Sn–O and 3 Zn–O"}, "saddle": {"its_unstable_mode_moves_most": "O", "moving_O's_metals": "Zn at 1.93 Å (4 O), In at 2.04 Å (5 O), In at 2.46 Å (5 O)", "atoms_within_3.5_Å_of_the_moving_O_xyz": "O 0.00 0.00 0.00; Zn 0.47 1.06 -1.55; In -0.88 -1.77 0.49; In 2.12 0.30 1.21; O 2.02 1.62 -0.46; In -1.41 1.31 1.83; O 0.77 1.71 1.98; O -1.53 -0.82 2.21; O -3.08 -1.31 -0.20", "imaginary_wavenumber_cm⁻¹": 117}, "end": {"metals_about_the_emptied_site": "In2Zn2"}, "end_over_the_start_eV": {"r²SCAN": -0.32, "HSE06": -0.17, "DD-PBE0": -0.15, "HISS": 0.03, "HSE06, relaxed": -0.14}, "barrier_eV": {"r²SCAN": 1.29, "HSE06": 1.35, "DD-PBE0": 1.37, "HISS": 1.49, "HSE06, relaxed": 1.37}, "barrier's_range_across_methods": {"eV": 0.2, "percent_of_their_mean": 14}, "zero-point_change_eV": -0.04, "rates": {"100 °C": {"prefactor_THz": 43.0, "log10_of_the_rate_per_second": {"r²SCAN": -3.8, "HSE06": -4.7, "DD-PBE0": -4.8, "HISS": -6.4, "HSE06, relaxed": -4.9}, "range_in_decades": 2.7}, "250 °C": {"prefactor_THz": 40.0, "log10_of_the_rate_per_second": {"r²SCAN": 1.2, "HSE06": 0.5, "DD-PBE0": 0.4, "HISS": -0.7, "HSE06, relaxed": 0.4}, "range_in_decades": 1.9}, "400 °C": {"prefactor_THz": 39.0, "log10_of_the_rate_per_second": {"r²SCAN": 3.9, "HSE06": 3.4, "DD-PBE0": 3.4, "HISS": 2.5, "HSE06, relaxed": 3.3}, "range_in_decades": 1.5}}}]}, {"charge": "0", "start": {"vacant_O_site_in_the_perfect_film": {"its_metals_(and_how_many_O_each_has)": "Zn at 1.99 Å (4 O), Sn at 2.10 Å (6 O), In at 2.30 Å (6 O), In at 2.33 Å (5 O)", "Bader_charge_e": -1.3, "electron's_potential_energy_over_the_mean_at_O_eV": -0.14}, "trapped_electrons": {"of_the_highest_filled_level": "Sn with 5 O has 34% (and gains 1.02 e)"}}, "search": "14 relaxations at neighbouring places, 11 NEBs and 12 saddles", "ionising": "It can give electrons to the conduction band. In r²SCAN the lowest such way found has its top 0.27 eV over the start. That is only an upper bound, and has no rate, since the band lies well over its true edge at this k-point.", "hops": "None with a converged saddle and its electrons trapped all the way was found within about 3.5 eV, which doesn't show that there is none.", "notes": ["The search went on past any minimum in which its electrons stayed on the same two metals, or in the same lone pair of a Sn, Sb or Ge, and counted that as its own site."]}], "note_on_the_runs": "A run of rough relaxations has up to four, with the time of all and the steps of the longest.", "run_times": ["rough r²SCAN relaxations of a search, in our DFT code, 8 runs (149 atoms): 174 to 790 s each on 4 vCPUs (AMD EPYC, Intel Xeon).", "rough r²SCAN bands, with their saddles and descents, in our DFT code, 32 runs (149 atoms): 179 to 2,156 s each on 4 vCPUs (AMD EPYC, Intel Xeon).", "r²SCAN saddle search and single point, in our DFT code, 4 runs (149 atoms): 324 to 1,356 s each on 8 vCPUs (Intel Xeon).", "single points in HSE06, DD-PBE0, HISS, with the search for lower states, in our DFT code, 6 runs (149 atoms): 672 to 958 s each on 16 vCPUs (AMD EPYC).", "HSE06 saddle search and single point, in our DFT code, 3 runs (149 atoms): 668 to 852 s each on 16 vCPUs (AMD EPYC).", "r²SCAN relaxation and single point, in our DFT code, 3 runs (149 atoms): 413 to 491 s each on 8 vCPUs (Intel Xeon).", "HSE06 relaxation and single point, in our DFT code, 3 runs (149 atoms): 460 to 619 s each on 16 vCPUs (AMD EPYC, Intel Xeon).", "the whole cell's rough r²SCAN force constants, by finite differences, in our DFT code, 4 runs (149 atoms): 139 to 200 s each on one H100."]}